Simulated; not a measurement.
{"property": "ideal shear strength", "host": "InAs", "host_structure": "zinc-blende", "load": "shear on (1 1 0) along [0 0 1]", "series": ["Ideal strengths of zinc-blende InAs", "The ideal strength of zinc-blende crystals in shear on (1 1 0) along [0 0 1]"], "definition": "The crystal's (1 1 0) planes, whose normal is z, are sheared evenly towards [0 0 1], which is x, with its atoms and the other five stresses relaxed. The ideal strength is the first peak of the true stress against the engineering strain, along a path that keeps the cell's periodicity and the symmetry that the load leaves. It is an upper bound for a crystal with no defects, and real ones usually fail far below it.", "method": "r²SCAN, PBEsol and RPBE each relaxed the crystal and followed its own path, in VASP 6.6.1 (a patched build), in a cell of 2 atoms with 4,096 k-points and Gaussian smearing of 0.1 eV. All values are from plane waves to 600 eV and the PAW datasets In_d_GW and As_d. Stresses were corrected for the basis's Pulay stress. An optimiser of ours relaxed whatever the load's symmetry leaves free, until what was left should change the stress by about 1% or 0.02 GPa, though a point, even the peak, can be some 6% high where the crystal is about to give way. The highest point was then nudged, within that symmetry, and relaxed again more tightly. A fall of under 2% or 0.03 GPa isn't counted as a peak. The peak is the highest calculated point, so its strain can be off by half a step, and its stress can be about 2% low. HSE06 is a single point at r²SCAN's peak, on 125 k-points. Its stress is the slope of its energy along that path, with r²SCAN's change to the finer mesh added, so it only estimates its own peak. The runs had no spin, and at the highest stress a start from parallel moments found no lower state. r²SCAN's path was tested near its highest stress, and further back if it was unstable there. The test took the phonons by finite displacements (Phonopy), at the 8 wavevectors of a supercell of 16 atoms with 96 k-points, and long waves in every direction from the elastic constants under that stress. It misses instabilities at other wavevectors, and any that has healed by that strain. Wavevectors are in the conventional cell's reciprocal vectors. Gaps are those on the k-mesh. There is no spin–orbit coupling, zero-point motion or temperature.", "known_errors": "On the cases calculated so far, the main method missed its check against published measurements, most of them taken from abstracts or at second hand: a crystal's lowest limit in shear differed from the stress at an indenter's first pop-in by 38% (1.9 GPa) at the median of 22 crystals, and was the higher in 12, and the order was right in 83% of the pairs whose measurements differ by over 30%. In a sample of cases, a finer k-mesh with less smearing moved most peaks by under 1%, but several metals' by up to 7%. Where a curve pauses, the mesh can also decide whether that pause counts as the first peak, and so change the value severalfold. Single points in a second code, our DFT code, on the same structures gave most peak stresses within 2%, and all over 1 GPa within 6%. Where PBEsol's peak was estimated in the same way as HSE06's, as a test, it missed that functional's own by 1% at the median, but by over 10% in a few cases.", "peak_stress_GPa": {"r2SCAN": 9.24, "PBEsol": 7.82, "RPBE": 7.35, "HSE06": 9.52}, "strain_at_the_peak_percent": {"r2SCAN": 27.1, "PBEsol": 26.2, "RPBE": 28.0}, "how_the_path_ends": {"r2SCAN, PBEsol and RPBE": "The stress passes through a smooth peak."}, "peak_stress_over_modulus_under_this_load_r2SCAN": 0.24, "unstrained_crystal": {"space_group": "F-43m (216)", "conventional_cell_to_which_the_indices_refer": {"r2SCAN": {"a_ang": 6.11}, "PBEsol": {"a_ang": 6.086}, "RPBE": {"a_ang": 6.255}}, "modulus_under_this_load_from_the_elastic_constants_r2SCAN_GPa": 39, "the_same_from_a_parabola_through_the_path's_first_three_points_r2SCAN_GPa": 38, "structure_r2SCAN": {"cell_ang": [[3.055, -2.16, 2.16], [3.055, 2.16, 2.16], [0.0, 0.0, 4.32]], "atoms_ang": ["In 0.000 0.000 0.000", "As 1.528 0.000 2.160"]}}, "path_r2SCAN": {"columns": ["strain_percent", "stress_GPa", "energy_meV_per_atom", "volume_change_percent", "strain_along_z_percent", "the_In–As_bond_that_stretches_most_ang", "gap_eV"], "rows": ["0.0 | 0.0 | 0.0 | 0.0 | 0.0 | 2.646 | 0.0", "1.4 | 0.53 | 0.7 | 0.0 | 0.0 | 2.652 | 0.0", "3.5 | 1.34 | 4.2 | 0.0 | 0.0 | 2.662 | 0.0", "7.0 | 2.7 | 16.8 | 0.0 | 0.0 | 2.68 | 0.08", "10.5 | 4.02 | 37.8 | 0.0 | 0.1 | 2.7 | 0.1", "14.0 | 5.33 | 67.6 | -0.1 | 0.2 | 2.723 | 0.0", "17.5 | 6.58 | 105.9 | -0.1 | 0.4 | 2.747 | 0.0", "21.0 | 7.69 | 153.2 | -0.1 | 0.8 | 2.771 | 0.0", "24.5 | 8.68 | 210.9 | -0.3 | 1.5 | 2.794 | 0.0", "26.2 | 9.1 | 247.0 | -0.5 | 2.5 | 2.803 | 0.0", "27.1 | 9.24 | 267.4 | -0.7 | 3.1 | 2.807 | 0.0", "28.0 | 9.18 | 294.3 | -1.4 | 3.9 | 2.801 | 0.0"]}, "path_PBEsol_strain_percent_and_stress_GPa": "0.0 0.0; 1.4 0.5; 3.5 1.25; 7.0 2.51; 10.5 3.73; 14.0 4.87; 17.5 5.93; 21.0 6.87; 24.5 7.67; 25.7 7.8; 26.2 7.82; 26.7 7.73", "path_RPBE_strain_percent_and_stress_GPa": "0.0 0.0; 1.4 0.47; 3.5 1.12; 7.0 2.24; 10.5 3.33; 14.0 4.37; 17.5 5.31; 21.0 6.14; 24.5 6.88; 28.0 7.35; 29.8 7.14", "at_the_highest_stress_r2SCAN": {"space_group": "Cm (8)", "stresses_xx_yy_zz_yz_xz_xy_GPa_tension_positive": [0.01, 0.02, 0.0, 0.0, 9.24, 0.0], "bonds_in_the_cell_with_their_lengths_unstrained_and_here_ang": ["1 In–As: 2.65 to 2.81", "2 In–As: 2.65 to 2.68", "1 In–As: 2.65 to 2.61"], "structure": {"cell_ang": [[3.363, -2.289, 2.226], [3.363, 2.289, 2.226], [1.172, 0.0, 4.453]], "atoms_ang": ["In -0.011 0.000 0.127", "As 1.986 0.000 2.099"]}}, "gaps_there_on_HSE06's_mesh_eV": {"HSE06": 0.0, "r2SCAN": 0.0}, "run_times": ["r²SCAN relaxation of the crystal, in VASP (2 atoms): 173 s on 16 vCPUs (AMD EPYC).", "r²SCAN relaxations along the path, in VASP, 8 runs (2 atoms): 1,206 to 2,796 s each on 16 vCPUs (AMD EPYC, Intel Xeon).", "r²SCAN single point at the peak, and a trial of moments, in VASP (2 atoms): 1,932 s on 16 vCPUs (Intel Xeon).", "HSE06 single point at the peak, in VASP (2 atoms): 984 s on 32 vCPUs (AMD EPYC).", "r²SCAN single point at the peak, in VASP (2 atoms): 25 s on 16 vCPUs (AMD EPYC).", "r²SCAN phonons and stiffness of the unstrained crystal, in VASP (32 atoms): 4,674 s on 32 vCPUs (AMD EPYC).", "r²SCAN phonons and stiffness of the strained crystal, in VASP, 3 runs (16 atoms): 8,147 to 11,078 s each on 32 vCPUs (AMD EPYC, Intel Xeon).", "PBEsol relaxation of the crystal, in VASP (2 atoms): 38 s on 16 vCPUs (AMD EPYC).", "PBEsol relaxations along the path, in VASP, 3 runs (2 atoms): 1,100 to 1,768 s each on 16 vCPUs (AMD EPYC).", "RPBE relaxation of the crystal, in VASP (2 atoms): 62 s on 16 vCPUs (AMD EPYC).", "RPBE relaxations along the path, in VASP, 2 runs (2 atoms): 778 to 2,266 s each on 16 vCPUs (AMD EPYC)."]}